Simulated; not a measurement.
{"formula": "La6IrBr10", "space_group": "P-1", "property": "Bader charges", "method": {"name": "r²SCAN+rVV10, with Bader's analysis of the density", "program": "our DFT code", "known_error": "In our tests on over 100 crystals, our DFT code's and VASP's mean charges of an element differed by 0.01 e in the median, and by about 0.3 e at most, in perchlorates, where our DFT code's match a calculation with all the electrons."}, "notes": ["Sites are numbered by element in the order of the structure's list, and are given only where an element's atoms differ by 0.05 e or more.", "A Bader charge is not an oxidation state: in a salt it's usually smaller, and in an alloy it also counts how the atoms share the space.", "Our own script averages the atoms' charges, and gives any maximum of the density on a bond between two like atoms of a non-metal or metalloid to those atoms.", "The values leave out spin–orbit coupling.", "The remaining notes are on the crystal's structure and ground state.", "r²SCAN+rVV10 can choose the wrong magnetic order, or give one to a crystal that really has none."], "caution": "The crystal's structure or ground state is in some doubt; see the notes after the results.", "structure": {"cell": {"a": 7.737, "b": 9.504, "c": 9.587, "alpha": 111.24, "beta": 97.29, "gamma": 108.17}, "sites": [["La", "2i", 0.0159, 0.6939, 0.8954], ["La", "2i", 0.1356, 0.049, 0.7482], ["La", "2i", 0.3848, 0.1585, 0.2019], ["Ir", "1a", 0, 0, 0], ["Br", "2i", 0.0986, 0.3741, 0.8324], ["Br", "2i", 0.1823, 0.7238, 0.6284], ["Br", "2i", 0.263, 0.0697, 0.4552], ["Br", "2i", 0.3892, 0.4899, 0.287], ["Br", "2i", 0.4422, 0.8243, 0.0765]], "relaxed_in": "r²SCAN+rVV10", "starting_structure": "a guess, made by putting other elements into another crystal's structure, and relaxing or resizing it with learned potentials"}, "values": {"mean_charges_e": {"La": 1.68, "Ir": -2.71, "Br": -0.74}, "charges_of_unlike_sites_e": {"La1": 1.64, "La2": 1.7, "La3": 1.71, "Br1": -0.74, "Br2": -0.74, "Br3": -0.74, "Br4": -0.71, "Br5": -0.76}, "mean_basin_volumes_Å3": {"La": 23.8, "Ir": 38.3, "Br": 40.9}}, "ground_state": {"method": "r²SCAN+rVV10", "program": "our DFT code", "energy_above_hull_meV_per_atom": 36, "magnetic_order": "ferromagnetic", "kind_of_order_is_decided_in_this_method": false}, "notes_on_the_results": {"notes": ["The remaining notes are on the crystal's structure and ground state.", "The magnetic order is undecided, since a rougher run with opposed spins, which are slight within the atomic spheres, ended near or below parallel spins and wasn't followed up.", "In r²SCAN+rVV10, a gap as narrow as this crystal's is often half the real one, or less."]}, "run_times": {"this_property": ["Our DFT code, r²SCAN+rVV10 single point with Bader charges (17 atoms, 80 k-points, spin-polarised): 66 s on 16 vCPUs (AMD EPYC)."]}}